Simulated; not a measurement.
{"formula": "TaMn4Pt15", "space_group": "P4/mmm", "property": "plasma frequency and Fermi velocity", "method": {"name": "r²SCAN", "program": "The DFT code and BoltzTraP2 26.3.1", "known_error": "In our tests on 28 metals, its plasma frequencies missed the measured ones by 13% in the median and were mostly too high, most of all in the magnets Fe and FeSn, at 1.7 and 2.6 times the measured."}, "notes": ["BoltzTraP2 interpolated the bands from 1197 irreducible k-points. The sums over the Fermi surface are at 300 K, without spin–orbit coupling. The plasma frequency is Drude's, unscreened. All electrons are taken to have one mean free path λ, which isn't calculated. Correlations that make electrons heavier are left out.", "These are the figures of the magnetic order that is given, and can change much with that order.", "The remaining notes are on the crystal's structure and ground state.", "r²SCAN can give a metal moments that are too large, or that the real one lacks, and can choose the wrong order."], "caution": "The crystal's structure or ground state is in some doubt; see the notes after the results.", "structure": {"cell": {"a": 3.927, "c": 19.586}, "sites": [["Ta", "1a", 0, 0, 0], ["Mn", "2g", 0, 0, 0.2042], ["Mn", "2g", 0, 0, 0.4008], ["Pt", "1c", 0.5, 0.5, 0], ["Pt", "2e", 0, 0.5, 0.5], ["Pt", "2h", 0.5, 0.5, 0.2007], ["Pt", "2h", 0.5, 0.5, 0.4007], ["Pt", "4i", 0, 0.5, 0.0994], ["Pt", "4i", 0, 0.5, 0.3014]], "relaxed_in": "r²SCAN", "starting_structure": "a guess, made by putting other elements into another crystal's structure, and relaxing or resizing it with learned potentials"}, "values": {"plasma_frequency_eV": 3.82, "rms_fermi_velocity_1e5_m_per_s": 3.58, "resistivity_times_mean_free_path_1e-16_ohm_m2": 14.0, "lowest_plasma_frequency_eV": 3.29, "highest_plasma_frequency_eV": 4.06, "resistivity_times_mean_free_path_along_best_axis_1e-16_ohm_m2": 12.5, "resistivity_times_mean_free_path_along_worst_axis_1e-16_ohm_m2": 18.5, "spin_polarisation_of_current_percent": 6}, "ground_state": {"method": "r²SCAN", "program": "dft", "energy_above_hull_meV_per_atom": 8, "magnetic_order": "ferromagnetic", "kind_of_order_is_decided_in_this_method": false}, "notes_on_the_results": {"notes": ["The plasma frequency is 4.06 eV in the ab plane and 3.29 along c, with a root mean square of 3.82.", "The resistivity times λ is 12.5 × 10⁻¹⁶ Ω m² in the ab plane and 18.5 along c, with a harmonic mean of 14.0.", "The mean plasma frequency is 2.78 eV for the majority spin and 2.62 eV for the minority spin, which add in squares. In these sums the two spins have 0.39 and 0.27 states per eV and atom, with root-mean-square velocities of 3.39 and 3.84 × 10⁵ m/s. With one relaxation time, the current's spin polarisation is 6%, in favour of the majority spin.", "The remaining notes are on the crystal's structure and ground state.", "The magnetic order is undecided, since the lowest states are too close to rank with confidence."]}, "run_times": {"this_property": ["r²SCAN single point with band energies, 20 runs (20 atoms, 784 k-points, spin-polarised): from 51 s (bands at 166 k-points) to 4.7 min (bands at 160 k-points) on 16 vCPUs, summing to 49 min.", "BoltzTraP2, band interpolation and Boltzmann transport, 5 runs (20 atoms): from 7 s (28 bands, 44 irreducible k-points) to 23 s (28 bands, 1,197 irreducible k-points) on 4 vCPUs (AMD EPYC), summing to 62 s.", "Together these used 13 vCPU-hours."]}}